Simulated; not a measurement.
{"property": "segregation of a dopant, solute or vacancy to a planar fault", "host": "WSi2", "host_structure": "C11b", "fault": "stacking fault on (1 1 0), with a shift of 1/4[1 -1 1]", "guest": "Ru on a site of W", "series": ["Guests on sites of W at the stacking fault on (1 1 0), with a shift of 1/4[1 -1 1] in C11b WSi2"], "definition": "A segregation energy is that of the cell with the guest at a site, less that with it at the reference, 12.5 Å from the fault's middle. A negative one means that the fault binds the guest.", "method": "r²SCAN, with plane waves and PAW, in a fixed periodic cell of 132 sites, in which the faults lie 25 Å apart and the guest 9.0 Å from its images. The learned potential PET-MAD, which knows no charge, relaxed 15 starts, with the guest or its neighbours pushed off each site. r²SCAN relaxed every atom, from each ideal site, keeping each start's symmetry. The plane waves faded out smoothly about a cutoff of 450 eV, with Gaussian smearing of 0.2 eV, and energies are taken to zero width. It was relaxed on 3×3×1 k-points, and its energy is on 8×8×2. The DFT code's search for lower electronic states ran on each final structure, on the coarser mesh, and included magnetic ones. PBEsol and RPBE repeated the main sites as single points on r²SCAN's structures, at 360 and 360 eV. The structures were scaled by 0.999 for PBEsol and 1.011 for RPBE, which brings the pure host to that functional's own volume. There is no spin–orbit coupling, and no vibration or temperature. Neighbours are listed out to 3.15 Å, or to 1.22 times the nearest one's distance if that is more.", "known_errors": "These segregation energies haven't been checked against measurements. Wider or longer cells, or denser k-meshes, moved the energies of ten substitutional solutes in nonmagnetic elemental metals by 0.005 eV (5%) on average, and at most by 0.02. Larger cells weren't tried in compounds. A search with three times the starts and no symmetry changed one of 13 cases drawn at random, none of them an interstitial, by over 0.01 eV. That was Ni in TiN, by 0.06, which can leave its site in several directions. A metal's expansion is an estimate, corrected by the finer mesh's stress and a guessed stiffness, and can differ by 0.05 Å from its relaxed structure's.", "segregation_energy_on_the_site_nearest_the_fault's_middle_eV": {"r2SCAN": -0.138, "PBEsol": -0.109, "RPBE": -0.129}, "agreement": "The methods agree on the sign. They span 0.029, or 23% of their mean size.", "sites": [{"height_ang": -1.12, "segregation_energy_eV": {"r2SCAN": -0.138, "PBEsol": -0.109, "RPBE": -0.129}, "r2SCAN": {"without_the_guest": {"neighbours_ang": "4 Si at 2.591, 2 Si at 2.602, 2 Si at 2.608, 2 Si at 2.636", "bader_charge_e": 0.06}, "neighbours_ang": "2 Si at 2.558, 2 Si at 2.599, 2 Si at 2.618, 2 Si at 2.630, 2 Si at 2.660", "move_off_the_site_ang": 0.05, "bader_charge_e": -0.69, "segregation_on_the_coarser_mesh_eV": -0.145}}, {"height_ang": -3.37, "segregation_energy_eV": {"r2SCAN": 0.061, "PBEsol": 0.057, "RPBE": 0.041}, "r2SCAN": {"without_the_guest": {"neighbours_ang": "8 Si at 2.611, 2 Si at 2.616", "bader_charge_e": 0.1}, "neighbours_ang": "2 Si at 2.549, 3 Si at 2.608, 3 Si at 2.614, 2 Si at 2.694, 2 W at 3.131", "move_off_the_site_ang": 0.1, "bader_charge_e": -0.64, "moment_muB": 0.26, "segregation_on_the_coarser_mesh_eV": 0.048}}, {"height_ang": -5.64, "segregation_energy_eV": {"r2SCAN": 0.049}, "r2SCAN": {"without_the_guest": {"neighbours_ang": "2 Si at 2.604, 4 Si at 2.609, 4 Si at 2.617", "bader_charge_e": 0.08}, "neighbours_ang": "6 Si at 2.614, 2 Si at 2.619, 2 Si at 2.625", "move_off_the_site_ang": 0.01, "bader_charge_e": -0.65, "segregation_on_the_coarser_mesh_eV": 0.028}}, {"height_ang": -10.19, "segregation_energy_eV": {"r2SCAN": 0.017}, "r2SCAN": {"without_the_guest": {"neighbours_ang": "8 Si at 2.611, 2 Si at 2.613", "bader_charge_e": 0.08}, "neighbours_ang": "10 Si at 2.618, 2 W at 3.192", "move_off_the_site_ang": 0.0, "bader_charge_e": -0.65, "segregation_on_the_coarser_mesh_eV": 0.008}}, {"height_ang": 12.46, "role": "the reference", "stands_at_eV": 0.0, "r2SCAN": {"without_the_guest": {"neighbours_ang": "10 Si at 2.611", "bader_charge_e": 0.08}, "neighbours_ang": "8 Si at 2.617, 2 Si at 2.622, 2 W at 3.192", "move_off_the_site_ang": 0.0, "bader_charge_e": -0.65}}], "relaxation_volume_at_the_reference_from_the_cell's_pressure_r2SCAN_ang3": -1.6, "clean_fault_r2SCAN": {"energy_mJ_per_m2": 518, "expansion_along_the_normal_ang": -0.06, "volume_for_each_site_ang3": 13.38}, "perfect_crystal_r2SCAN": {"space_group": "I4/mmm (139)", "unstrained_cell_to_which_the_indices_refer": {"a_ang": 3.211, "b_ang": 3.211, "c_ang": 7.804, "alpha": 90.0, "beta": 90.0, "gamma": 90.0}, "bulk_modulus_at_fixed_shape_and_sites_GPa": 237}, "structures_r2SCAN": {"about": "The atoms are those nearest the guest, in Å from it, with z along the fault's normal.", "cell_ang": [[9.029, 0.0, 0.0], [4.46, 7.85, 0.0], [-2.257, 0.0, 24.918]], "at_a_height_of_-1.12_ang": ["Ru 0.000 0.000 0.000", "Si 1.110 0.642 -2.214", "Si -1.110 -0.647 -2.213", "Si 2.233 1.326 0.063", "Si -2.234 -1.330 0.064", "Si 0.002 2.615 0.029", "Si -0.002 -2.619 0.028", "Si -0.010 1.288 2.291", "Si 0.008 -1.292 2.292", "Si -2.302 1.329 0.050", "Si 2.302 -1.333 0.049", "W -1.142 1.957 -2.182", "W 1.142 -1.962 -2.183", "W 2.235 0.013 2.263", "W -2.237 -0.017 2.264", "Si -3.398 0.648 -2.207", "Si 3.398 -0.653 -2.207", "Si 1.115 3.274 -2.217", "Si -1.115 -3.278 -2.218", "Si -2.249 2.597 2.277", "Si 2.247 -2.600 2.277", "Si 2.246 2.610 2.282", "Si -2.247 -2.613 2.282", "W 3.359 1.945 -2.185", "W -3.360 -1.950 -2.185", "W 0.000 -0.002 -4.464", "W -0.026 3.897 2.270", "W 0.023 -3.900 2.270", "W 2.230 3.924 0.036", "W -4.514 -0.001 0.066"], "at_the_reference": ["Ru 0.000 0.000 0.000", "Si -0.033 2.617 0.000", "Si -2.259 1.321 0.001", "Si 2.259 -1.321 -0.001", "Si 0.033 -2.617 0.000", "Si -1.115 -0.648 2.279", "Si -1.114 -0.649 -2.278", "Si 1.114 0.649 2.278", "Si 1.115 0.648 -2.279", "Si -2.266 -1.319 0.000", "Si 2.266 1.319 0.000", "W -1.136 1.952 -2.255", "W 1.136 -1.952 2.255", "W -1.136 1.953 2.256", "W 1.136 -1.953 -2.256", "Si -3.395 0.648 -2.270", "Si 1.114 3.272 -2.271", "Si -1.114 -3.272 2.271", "Si 3.395 -0.648 2.270", "Si -3.395 0.648 2.271", "Si 1.114 3.272 2.271", "Si -1.114 -3.272 -2.271", "Si 3.395 -0.648 -2.271", "W -3.364 -1.957 2.259", "W -3.363 -1.958 -2.259", "W 3.363 1.958 2.259", "W 3.364 1.957 -2.259", "W 2.230 3.925 0.000", "W 4.514 0.000 0.000", "W 0.000 0.000 -4.533"]}, "run_times": ["r²SCAN relaxation of the perfect crystal, in the DFT code (3 atoms): 45 s on 8 vCPUs (AMD EPYC).", "a search of a boundary's structures on the learned potential PET-MAD (33 atoms): 40 s on 16 vCPUs (Intel Xeon).", "r²SCAN relaxation of a fault, with single points of it and of the perfect crystal, in the DFT code (33 atoms): 418 s on 16 vCPUs (AMD EPYC).", "a search of a guest's sites and forms on the learned potential PET-MAD (132 atoms): 47 s on 16 vCPUs (AMD EPYC).", "r²SCAN runs of the wide cell without a guest, in the DFT code, 2 runs (132 atoms): 119 to 252 s each on 16 vCPUs (AMD EPYC).", "r²SCAN relaxation and single point of a guest at one site, in the DFT code, 4 runs (132 atoms): 765 to 2,970 s each on 16 vCPUs (AMD EPYC, Intel Xeon).", "r²SCAN relaxation and single point of a guest at one site, in the DFT code (132 atoms): 1,679 s on 32 vCPUs (AMD EPYC).", "PBEsol search for the perfect crystal's volume, in the DFT code (3 atoms): 11 s on 8 vCPUs (AMD EPYC).", "PBEsol single points on r²SCAN's structures, in the DFT code, 2 runs (132 atoms): 502 to 749 s each on 16 vCPUs (Intel Xeon).", "PBEsol single points on r²SCAN's structures, in the DFT code (132 atoms): 436 s on 32 vCPUs (AMD EPYC 9755).", "RPBE search for the perfect crystal's volume, in the DFT code (3 atoms): 21 s on 8 vCPUs (AMD EPYC).", "RPBE single points on r²SCAN's structures, in the DFT code, 2 runs (132 atoms): 517 to 929 s each on 16 vCPUs (Intel Xeon).", "RPBE single points on r²SCAN's structures, in the DFT code (132 atoms): 598 s on 32 vCPUs (AMD EPYC 9755)."]}